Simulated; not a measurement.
{"series": "Pairs of an interstitial Zn with a defect on a site of Zn in wurtzite ZnO, at the charge +1", "what_changes": "the partner", "about": "These values are gathered from the members' own records, and the series may have further members that aren't given here. A pair of members is compared in the methods that have both. The methods disagree on it if two put it in opposite orders, each by more than any stated margin, and it's otherwise too close to tell if one is within that margin. Signs are counted likewise. A percentage is null where the mean size is within the margin. Agreement between methods doesn't show that they're right.", "quantities": [{"quantity": "the relaxation volume with the Fermi level tied to the conduction band's edge, in Å³", "methods_and_checks": ["Plane-wave PAW DFT, from supercells' stresses, with each method on its own lattice. Against measurements, and as a share of their mean size, HSE06 missed the volumes of 12 dopants in Si, Ge, GaAs and diamond by 20% on average, the pressure shifts of 16 levels in Si, Ge, GaAs and InP by 19%, and the traceless dipoles of 6 defects in Si and diamond by 26%, with every clear sign right. Most of those levels' shifts are largely the band's own. No other host was checked, and so no oxide or nitride."], "members": [{"member": "Ag on a site of Zn", "HSE06": 21.7, "DD-r²SCAN": 20.7, "r²SCAN": 20.6}, {"member": "Cu on a site of Zn", "HSE06": 18.8, "DD-r²SCAN": 17.9, "r²SCAN": 17.9}], "agreement": {"margin": 0.7, "all methods": {"on_each_member's_sign": {"agree": 2, "disagree": 0}, "on_each_pair's_order": {"agree": 1, "disagree": 0}}, "DD-r²SCAN against HSE06": {"on_each_member's_sign": {"agree": 2, "disagree": 0}, "on_each_pair's_order": {"agree": 1, "disagree": 0}, "mean_difference": -0.95, "mean_absolute_difference_as_percent_of_the_mean_size": 4.7, "mean_absolute_difference_in_changes_between_members_as_percent_of_their_mean_size": 3.4}, "r²SCAN against HSE06": {"on_each_member's_sign": {"agree": 2, "disagree": 0}, "on_each_pair's_order": {"agree": 1, "disagree": 0}, "mean_difference": -1.0, "mean_absolute_difference_as_percent_of_the_mean_size": 4.9, "mean_absolute_difference_in_changes_between_members_as_percent_of_their_mean_size": 6.9}}}]}